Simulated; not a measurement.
{"formula": "YTiSn", "space_group": "P4/nmm", "property": "orbital make-up of the electronic states", "method": {"name": "r²SCAN, with Löwdin's projections of the states", "program": "our DFT code", "known_error": "In our tests on 61 crystals, our DFT code and VASP agreed within 0.05 eV on a centre and 1 point on a share nine times in ten, but another choice of orbitals often changes a share by 10 to 60% of itself, and typically moves a centre by 0.1 eV, or by 0.3 for an early metal's d and 0.7 for a metal's p."}, "notes": ["Our DFT code projects the states on free atoms' orbitals, made orthogonal by Löwdin's method, and our own script averages over energy, so counts and shares are approximate.", "A shell's centre is the mean energy of the middle 80% of its filled states, over all its element's atoms, and its marks are the means around their 10% and 90% points. Its count includes its share of the bonds, so a formally empty shell has one too.", "Energies are from the Fermi level, and states are counted down to −17 eV. A shell may have gaps between its marks, so its centre is a mean and needn't be a level. Weight in a distant band can pull a mark far out, and the centre too.", "Densities of states are of both spins, and are converged to about 5%, except beside narrow peaks and in dips. Those at the Fermi level are averaged over about 0.1 eV, so beside a steep edge they take in its tail.", "The rest of the states lies in shells that aren't named, such as most elements' outer s, or in no orbital, as between the atoms. Most metals' empty p shells aren't projected on, so their neighbours' counts and shares take in part of that weight.", "The d shell of Y is wide enough to take in part of the neighbours' states, so its weight in the filled states and at the Fermi level can be too high.", "These states are calculated without spin–orbit coupling, which would split Sn 5p.", "The remaining notes are on the crystal's structure and ground state.", "r²SCAN can give a metal moments that are too large, or that the real one lacks, and can choose the wrong order."], "structure": {"origin_choice": 2, "cell": {"a": 4.253, "c": 8.025}, "sites": [["Y", "2c", 0.25, 0.25, 0.3448], ["Ti", "2a", 0.75, 0.25, 0], ["Sn", "2c", 0.25, 0.25, 0.7526]], "relaxed_in": "r²SCAN", "starting_structure": "a guess, made by putting other elements into another crystal's structure, and relaxing or resizing it with learned potentials"}, "values": {"filled_shells": {"Y 4d": {"electrons_per_atom": 2.1, "centre_eV": -1.69, "lower_mark_eV": -5.6, "upper_mark_eV": -0.3}, "Ti 3d": {"electrons_per_atom": 2.8, "centre_eV": -1.21, "lower_mark_eV": -3.1, "upper_mark_eV": -0.4}, "Sn 5s": {"electrons_per_atom": 1.3, "centre_eV": -7.7, "lower_mark_eV": -8.4, "upper_mark_eV": -6.0}, "Sn 5p": {"electrons_per_atom": 3.3, "centre_eV": -2.32, "lower_mark_eV": -3.8, "upper_mark_eV": -1.0}}, "states_at_the_fermi_level_per_eV_per_atom": 0.4, "mean_states_per_eV_per_atom_in_ranges_from_the_fermi_level": {"−1.5 to 0 eV": 0.83, "−0.3 to 0 eV": 0.43, "0 to 0.3 eV": 0.47, "0 to 1.5 eV": 0.87}, "shares_at_the_fermi_level_percent": {"Y 4d": 46, "Ti 3d": 39, "Sn 5p": 8, "the rest": 6}, "states_at_the_fermi_level_per_eV_per_atom_of_its_element": {"Y 4d": 0.55, "Ti 3d": 0.47, "Sn 5s": 0.002, "Sn 5p": 0.093}}, "ground_state": {"method": "r²SCAN", "program": "our DFT code", "energy_above_hull_meV_per_atom": 0, "magnetic_order": "ferromagnetic"}, "notes_on_the_results": {"notes": ["Within 1.5 eV of the Fermi level the density of states, per eV and atom and averaged over about 0.1 eV, is highest (1.99) at −0.65 eV. It stays above half of that from −0.83 to −0.48 eV. Within 1.5 eV of the Fermi level it is lowest (0.39) at −0.05 eV."]}, "run_times": {"this_property": ["Our DFT code, r²SCAN single point with density of states (6 atoms, 320 k-points, 2,048-point k-mesh for the density of states, spin-polarised): 24 s on 16 vCPUs (AMD EPYC)."]}}